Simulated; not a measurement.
{"formula": "LaTiRh", "space_group": "P4/nmm", "property": "plasma frequency and Fermi velocity", "method": {"name": "r²SCAN", "program": "The DFT code and BoltzTraP2 26.3.1", "known_error": "In our tests on 28 metals, its plasma frequencies missed the measured ones by 13% in the median and were mostly too high, most of all in the magnets Fe and FeSn, at 1.7 and 2.6 times the measured."}, "notes": ["BoltzTraP2 interpolated the bands from 390 irreducible k-points. The sums over the Fermi surface are at 300 K, without spin–orbit coupling. The plasma frequency is Drude's, unscreened. All electrons are taken to have one mean free path λ, which isn't calculated. Correlations that make electrons heavier are left out."], "structure": {"origin_choice": 2, "cell": {"a": 4.49, "c": 6.59}, "sites": [["La", "2c", 0.25, 0.25, 0.3729], ["Ti", "2a", 0.75, 0.25, 0], ["Rh", "2c", 0.25, 0.25, 0.8162]], "relaxed_in": "r²SCAN", "starting_structure": "a guess, made by putting other elements into a known structure and scaling its cell"}, "values": {"plasma_frequency_eV": 4.31, "rms_fermi_velocity_1e5_m_per_s": 3.78, "resistivity_times_mean_free_path_1e-16_ohm_m2": 10.4, "lowest_plasma_frequency_eV": 4.08, "highest_plasma_frequency_eV": 4.75, "resistivity_times_mean_free_path_along_best_axis_1e-16_ohm_m2": 8.84, "resistivity_times_mean_free_path_along_worst_axis_1e-16_ohm_m2": 11.4}, "ground_state": {"method": "r²SCAN", "program": "dft", "energy_above_hull_meV_per_atom": 57, "magnetic_order": "none"}, "notes_on_the_results": {"notes": ["The plasma frequency is 4.08 eV in the ab plane and 4.75 along c, with a root mean square of 4.31. On their own k-mesh, these sums have 1.10 states per eV and atom at the Fermi level.", "The resistivity times λ is 11.4 × 10⁻¹⁶ Ω m² in the ab plane and 8.84 along c, with a harmonic mean of 10.4."]}, "run_times": {"this_property": ["r²SCAN single point with band energies, 2 runs (6 atoms, 360 k-points): 16 s (bands at 72 k-points) and 17 s (bands at 160 k-points) on 4 vCPUs (AMD EPYC).", "r²SCAN single point with band energies, 3 runs (6 atoms, 360 k-points): from 10 s (bands at 390 k-points) to 13 s (bands at 320 k-points) on 16 vCPUs (AMD EPYC), summing to 34 s.", "BoltzTraP2, band interpolation and Boltzmann transport, 3 runs (6 atoms, 6 bands): from 4 s (72 irreducible k-points) to 5 s (390 irreducible k-points) on 4 vCPUs (AMD EPYC), summing to 13 s.", "Together these used 12 vCPU-minutes."]}}